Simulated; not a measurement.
{"film": "amorphous In–Sn oxide (In:Sn = 9:1)", "defect": "an oxygen vacancy", "series": "Oxygen vacancies in amorphous In–Sn oxide (In:Sn = 9:1), from site to site", "method": "Plane-wave PAW DFT in our DFT code, at the one k-point (¼, ¼, ¼) and at the film's own fixed lattice. r²SCAN found the structures, with the middle of a smooth cutoff at 330 eV in the searches and then at 540 eV. HSE06, DD-PBE0 and HISS are single points at those structures, at 510 eV. DD-PBE0 has 1/ε∞ = 0.242 of exact exchange, by the film's calculated ε∞, and HISS is a double range-separated hybrid. An even number of electrons was relaxed without spin, and then tested for a lower magnetic state in r²SCAN, but in the hybrids only at saddles with a narrow gap. \"HSE06, relaxed\" is no single point, but has each structure converged again in HSE06. At each charge DFT relaxed starting structures about the site, and for a full shell that stayed there a learned potential proposed more. The lowest form at the site was taken, which needn't be the lowest in the cell. Where hops were searched, it then settled, step by step, into any lower minimum that it reaches with its electrons kept, either over less than 0.2 eV or, if that minimum is no hop away, by a way no higher than its lowest hop. Values are for the settled form unless they say otherwise. A vacancy lies at that O site of the perfect film which is left over when all O are matched to those by the least movement, so it can move while trapped electrons stay on some of the same metals. An ionised one often settles at another site, and its main level then includes that move. Annealing, which wasn't done, would let an ionised one find lower sites and the glass close up further about it, and so raise its levels. Where no other start held two electrons, some moved metals or an O by 1 to 3 Å to make room for them, and how fast such a form arises is unknown. A hop moves an O or H by over 1.5 Å to another site, or changes what an H is bonded to. It keeps any trapped electrons at every minimum and saddle on its way, and in r²SCAN has a barrier back of at least 0.15 eV. Its barrier is r²SCAN's highest saddle over the start, with no zero-point energy or correction for images. Where it has several, those within 0.1 eV of that one were tested too, and some lower ones, as where its prefactor is large. Its rate adds the waiting time over any of them that lengthens the wait by a quarter or more in some method. An untested one may still be the slowest. A rate is along that one way, and counts no time in any minimum but the start. A hop's end may fall further. A single hop may be undone, so these aren't the activation energies of diffusion. Climbing-image nudged elastic bands (NEBs) ran towards the likeliest neighbouring minima. A saddle was sought at each hump, and any that converged was relaxed down both sides, until saddles, or NEBs with no hump, joined the two ends, or a few rounds had run. The lowest hops found are given, with each sort of end in turn. Rates are from harmonic transition-state theory with quantum modes and no thermal expansion, times Skodje and Truhlar's tunnelling factor for a parabolic barrier. A prefactor is one saddle's rate divided by exp(−barrier/kT), so it includes the zero-point energy, which the barrier leaves out. Every method's rate has r²SCAN's prefactor, in which any other mode within 15 cm⁻¹ of zero counts as 15. The modes are the whole cell's, at the lower cutoff. Structures and charges are r²SCAN's. A metal counts as bonded to O and to H within 2.65 and 2.45 Å for In and 2.6 and 2.35 Å for Sn. A bond to O is broken or made if it passes that by 0.15 Å on both sides. Coordinates are in Å from the O, the vacant site, the H or the middle of two H.", "film's_making": "The film is modelled by 6 cubic and periodic cells of 153 atoms, with no surface and no hydrogen of their own. They're fully oxidised (In at +3, Sn at +4), so no cation dopes them, and they have no carriers. A learned potential cooled each from a melt, at 30 K/ps from 1,900 to 700 K, at no pressure. Its cations began mixed at random, and cells so small can't show whether they would separate. 6 more of this film's cells were dropped for beginning to crystallise. r²SCAN relaxed the cells to zero pressure, though a cube keeps a shear stress, mostly of 1 to 2 GPa, and aged them: it put a vacancy (neutral, and +2) or a proton at each O, or a hydride beside each metal atom, relaxed, undid that and relaxed again, and kept forms that were over 0.04 eV lower with no O–O or metal–metal bond. A wider search can still find lower ones. A sputtered or ALD film isn't made so, and its structure may differ.", "known_errors": "A random sample of defects was repeated, across some tens of amorphous oxides of In or Sn with various other cations. At the same structures, 55 r²SCAN barriers differed in VASP by 0.04 eV (root mean square; 5% of their mean). Against the RPA at the same structures, 227 barriers differed by 14% of their mean in r²SCAN, 8% in HSE06, 7% in DD-PBE0 and 18% in HISS (root mean squares). On average r²SCAN's were 7% lower, and HISS's 7% higher. The following tests are of the same methods in amorphous In–Ga–Zn oxides, and not in this film. At 34 sites r²SCAN's search was repeated with twice the effort and another seed. Of their 50 lowest barriers, 37 stayed within 0.05 eV. The rest moved by a median of 24%, and three several-fold, mostly as the defect began in another form. At the full cutoff and with opposite finite differences, 12 hops' r²SCAN prefactors moved by 0.08 of a decade (root mean square; 20%), but the harmonic approximation itself wasn't tested. Converged again in cells eight times as large, in r²SCAN at the lower cutoff, 61 barriers moved by 0.10 eV (root mean square; 12% of their mean), and most where the defect rearranges the film widely. Nine more had saddles whose filled level lay over r²SCAN's conduction edge or within 0.3 eV of it, and at least four of those ionised. Even with their electrons kept at the defect, the nine fell by 25% on average (17% in HSE06 at those structures), and two by over 75%. ", "lab_check": "Nothing that this method gives for defects in this film has been checked against measurements. Against six measured amorphous oxides with Sn or Mg, HSE06's gaps were on average 31% too narrow, and HISS's and DD-PBE0's 12 and 15% off (root mean squares). What follows is of the same method in oxides of In, Ga and Zn alone. We found no measured barrier or rate that is known to be this defect's, so these values are unchecked. Models of films' anneals and transistors' drift that were built on like calculations have missed their tests against measurements.", "cell": {"atoms": "In54 Sn6 O93", "side_Å": 12.66, "film's_density_g/cm³": 6.94}, "site": "cell 3, site 117 (In3), an O that was chosen at random, apart from its cell's others", "charges": [{"charge": "+2", "start": {"vacant_O_site_in_the_perfect_film": {"its_metals_(and_how_many_O_each_has)": "In at 2.09 Å (5 O), In at 2.12 Å (6 O), In at 2.28 Å (6 O)", "Bader_charge_e": -1.31, "electron's_potential_energy_over_the_mean_at_O_eV": 0.54}}, "search": "11 relaxations at neighbouring places, 16 NEBs and 21 saddles", "hops": [{"hop": "the vacancy moves", "saddles_on_the_way": 1, "film's_change": {"furthest_move": "O by 1.53 Å", "move_over_0.5_Å": "3 O and 2 In", "bonds_broken": "2 In–O", "bonds_made": "3 In–O"}, "saddle": {"its_unstable_mode_moves_most": "O", "moving_O's_metals": "In at 2.07 Å (6 O), In at 2.09 Å (5 O), In at 2.13 Å (5 O)", "atoms_within_3.5_Å_of_the_moving_O_xyz": "O 0.00 0.00 0.00; In -0.97 -0.09 -1.82; In -0.13 -1.86 0.94; In 0.86 1.32 1.44; O 1.06 -0.67 2.28; O -1.90 -1.77 -0.42; O 0.30 1.56 -2.28; O 2.21 1.81 -0.04; In 2.21 -0.88 -1.69; In -3.18 -0.42 0.61; O 1.07 -3.09 -0.36; O 0.76 -1.39 -2.99", "imaginary_wavenumber_cm⁻¹": 137}, "end": {"metals_about_the_emptied_site": "In3"}, "end_over_the_start_eV": {"r²SCAN": -0.38, "HSE06": -0.35, "DD-PBE0": -0.35, "HISS": -0.31, "HSE06, relaxed": -0.35}, "barrier_eV": {"r²SCAN": 0.26, "HSE06": 0.29, "DD-PBE0": 0.29, "HISS": 0.34, "HSE06, relaxed": 0.28}, "barrier's_range_across_methods": {"eV": 0.08, "percent_of_their_mean": 27}, "zero-point_change_eV": -0.01, "rates": {"100 °C": {"prefactor_THz": 8.6, "log10_of_the_rate_per_second": {"r²SCAN": 9.4, "HSE06": 9.0, "DD-PBE0": 9.0, "HISS": 8.4, "HSE06, relaxed": 9.2}, "range_in_decades": 1.1}, "250 °C": {"prefactor_THz": 8.4, "log10_of_the_rate_per_second": {"r²SCAN": 10.4, "HSE06": 10.1, "DD-PBE0": 10.1, "HISS": 9.7, "HSE06, relaxed": 10.2}, "range_in_decades": 0.8}, "400 °C": {"prefactor_THz": 8.4, "log10_of_the_rate_per_second": {"r²SCAN": 11.0, "HSE06": 10.8, "DD-PBE0": 10.7, "HISS": 10.4, "HSE06, relaxed": 10.8}, "range_in_decades": 0.6}}}, {"hop": "the vacancy moves", "saddles_on_the_way": 1, "film's_change": {"furthest_move": "O by 2.06 Å", "move_over_0.5_Å": "2 O", "bonds_broken": "1 In–O and 1 Sn–O", "bonds_made": "1 In–O"}, "saddle": {"its_unstable_mode_moves_most": "O", "moving_O's_metals": "In at 1.97 Å (5 O), In at 2.01 Å (5 O), In at 2.59 Å (5 O)", "atoms_within_3.5_Å_of_the_moving_O_xyz": "O 0.00 0.00 0.00; In -0.58 -1.86 -0.26; In 0.45 1.79 0.80; In -1.11 1.05 -2.09; O 0.54 2.15 -1.43; O -0.62 -0.92 -2.55; O -2.58 1.49 -0.61; O 2.52 1.67 1.08; O -2.62 -1.79 -0.70; O -0.44 -2.98 1.49; In -3.32 -0.16 0.52; O -0.11 -0.56 3.34; In 3.38 -0.06 0.34; In 1.51 -1.37 -2.78; O 0.73 -3.06 -1.39", "imaginary_wavenumber_cm⁻¹": 150}, "end": {"metals_about_the_emptied_site": "In2Sn"}, "end_over_the_start_eV": {"r²SCAN": -0.16, "HSE06": -0.18, "DD-PBE0": -0.18, "HISS": -0.22, "HSE06, relaxed": -0.18}, "barrier_eV": {"r²SCAN": 0.75, "HSE06": 0.63, "DD-PBE0": 0.64, "HISS": 0.52, "HSE06, relaxed": 0.62}, "barrier's_range_across_methods": {"eV": 0.23, "percent_of_their_mean": 37}, "zero-point_change_eV": 0.02, "rates": {"100 °C": {"prefactor_THz": 2.8, "log10_of_the_rate_per_second": {"r²SCAN": 2.3, "HSE06": 3.9, "DD-PBE0": 3.8, "HISS": 5.4, "HSE06, relaxed": 4.1}, "range_in_decades": 3.1}, "250 °C": {"prefactor_THz": 3.3, "log10_of_the_rate_per_second": {"r²SCAN": 5.3, "HSE06": 6.4, "DD-PBE0": 6.4, "HISS": 7.5, "HSE06, relaxed": 6.5}, "range_in_decades": 2.2}, "400 °C": {"prefactor_THz": 3.6, "log10_of_the_rate_per_second": {"r²SCAN": 6.9, "HSE06": 7.8, "DD-PBE0": 7.8, "HISS": 8.7, "HSE06, relaxed": 7.9}, "range_in_decades": 1.7}}}, {"hop": "the vacancy moves", "saddles_on_the_way": 1, "film's_change": {"furthest_move": "O by 2.52 Å", "move_over_0.5_Å": "3 O and 2 In", "bonds_broken": "5 In–O", "bonds_made": "4 In–O"}, "saddle": {"its_unstable_mode_moves_most": "O", "moving_O's_metals": "In at 2.23 Å (5 O), In at 2.32 Å (5 O), In at 2.32 Å (6 O), In at 2.63 Å (6 O)", "atoms_within_3.5_Å_of_the_moving_O_xyz": "O 0.00 0.00 0.00; In 1.88 -0.48 1.11; In -0.91 1.00 1.88; In 0.23 -1.62 -1.65; In 0.55 1.55 -2.06; O -2.54 -0.19 1.17; O 1.14 1.11 2.33; O -2.01 -1.43 -1.47; O 1.89 -2.20 -0.48; O 1.69 -0.25 -2.40; In -1.94 -2.17 0.66; In -2.91 0.38 -0.98; O -0.55 -3.42 -0.32; O 3.50 0.03 -0.04", "imaginary_wavenumber_cm⁻¹": 87}, "end": {"metals_about_the_emptied_site": "In4"}, "end_over_the_start_eV": {"r²SCAN": 0.32, "HSE06": 0.22, "DD-PBE0": 0.23, "HISS": 0.14, "HSE06, relaxed": 0.21}, "barrier_eV": {"r²SCAN": 0.83, "HSE06": 0.9, "DD-PBE0": 0.9, "HISS": 1.05, "HSE06, relaxed": 0.9}, "barrier's_range_across_methods": {"eV": 0.21, "percent_of_their_mean": 23}, "zero-point_change_eV": -0.03, "rates": {"100 °C": {"prefactor_THz": 18.0, "log10_of_the_rate_per_second": {"r²SCAN": 2.0, "HSE06": 1.1, "DD-PBE0": 1.1, "HISS": -0.9, "HSE06, relaxed": 1.1}, "range_in_decades": 2.8}, "250 °C": {"prefactor_THz": 17.0, "log10_of_the_rate_per_second": {"r²SCAN": 5.2, "HSE06": 4.5, "DD-PBE0": 4.6, "HISS": 3.2, "HSE06, relaxed": 4.6}, "range_in_decades": 2.0}, "400 °C": {"prefactor_THz": 16.0, "log10_of_the_rate_per_second": {"r²SCAN": 7.0, "HSE06": 6.5, "DD-PBE0": 6.5, "HISS": 5.4, "HSE06, relaxed": 6.5}, "range_in_decades": 1.6}}}]}, {"charge": "0", "start": {"vacant_O_site_in_the_perfect_film": {"its_metals_(and_how_many_O_each_has)": "In at 2.09 Å (5 O), In at 2.12 Å (6 O), In at 2.28 Å (6 O)", "Bader_charge_e": -1.31, "electron's_potential_energy_over_the_mean_at_O_eV": 0.54}, "trapped_electrons": {"of_the_highest_filled_level": "In with 3 O has 24% (and gains 0.85 e), In with 5 O has 8% (and gains 0.23 e)", "closest_of_those_metals": "In–In at 3.29 Å, against 4.13 in the perfect film"}}, "search": "12 relaxations at neighbouring places, 6 NEBs and 5 saddles", "ionising": "It can give electrons to the conduction band. In r²SCAN the lowest such way found has its top 0.04 eV over the start. That is only an upper bound, and has no rate, since the band lies well over its true edge at this k-point.", "hops": "None with a converged saddle and its electrons trapped all the way was found within about 3.5 eV, which doesn't show that there is none.", "notes": ["The search went on past any minimum in which its electrons stayed on the same two metals, or in the same lone pair of a Sn, Sb or Ge, and counted that as its own site."]}], "note_on_the_runs": "A run of rough relaxations has up to four, with the time of all and the steps of the longest.", "run_times": ["rough r²SCAN relaxations of a search, in our DFT code, 6 runs (152 atoms): 310 to 984 s each on 4 vCPUs (AMD EPYC, Intel Xeon).", "rough r²SCAN bands, with their saddles and descents, in our DFT code, 22 runs (152 atoms): 398 to 3,489 s each on 4 vCPUs (AMD EPYC, Intel Xeon).", "r²SCAN saddle search and single point, in our DFT code, 4 runs (152 atoms): 431 to 581 s each on 8 vCPUs (Intel Xeon).", "single points in HSE06, DD-PBE0, HISS, with the search for lower states, in our DFT code, 6 runs (152 atoms): 39 to 103 s each on one H100.", "HSE06 saddle search and single point, in our DFT code, 3 runs (152 atoms): 27 to 31 s each on one H100.", "r²SCAN relaxation and single point, in our DFT code, 3 runs (152 atoms): 456 to 624 s each on 8 vCPUs (Intel Xeon).", "HSE06 relaxation and single point, in our DFT code, 3 runs (152 atoms): 25 to 27 s each on one H100.", "the whole cell's rough r²SCAN force constants, by finite differences, in our DFT code, 4 runs (152 atoms): 139 to 192 s each on one H100."]}